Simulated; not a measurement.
{"material": "Pm-3m ZrRu(110) on P-4m2 AlGaAs₂(112) [zincblende (110)]", "family": "metals on semiconductors and insulators", "design": {"substrate": "AlGaAs2", "film": "ZrRu", "fit": 1}, "method": "One abrupt interface between two stoichiometric slabs in vacuum, at 0 K, with the film strained to the substrate. Indices are on the axes of each space group's standard setting. Each crystal was relaxed beforehand in r²SCAN+rVV10 in VASP. The learned potential PET-MAD ranked its faces and endings, and with D3 chose the arrangement, and but for magnetic metals and some other magnets set the film's thinning and inner displacements and each slab's far face, which DFT holds as they are. r²SCAN+rVV10 in our DFT code (PAW, 480 eV, dipole correction) relaxed up to 6 Å on each side of the interface, and the same atoms of each slab alone, for up to three pairs of endings. The values are those of the pair with the highest work of separation less the cost of its two cuts, which is the potential's less what the bare slabs gain in DFT. Band edges are those of the unstrained bulk crystals in HSE06, plus any spin–orbit shift from r²SCAN in VASP, lined up by the atoms' potentials in each slab's middle, and followed to the interface along any field there.", "check_against_measurements": {"summary": "The barriers were compared with published measurements on 249 pairs, whatever face was measured and with a pair's two barriers related by its measured gap, and were 0.45 eV off for electrons and 0.53 for holes (root mean square), with the largest misses on wide gaps. Their differences between two substrates under one metal beat predicting none, though for electrons only narrowly without the gaps of over 5 eV, but those between two metals on one substrate didn't: they were 0.44 eV off against 0.38, though 70% of those measured at 0.2 eV or more had the right sign. The works were compared with those of 62 pairs, mostly from liquid drops on ceramics or glass and then raised by 28% (the median by which the solid metals' calculated surface energies exceed their liquids' measured surface tensions), and were 0.76 J/m² too high on average, most of all on nitrides, SiC and diamond, and their differences were worse than predicting none (1.04 against 0.54 J/m²). The dipole is unchecked. Where two metals' barriers were calculated to differ by 0.65 eV or more, the measured difference was typically a third of that, so a ranking of metals is the calculation's, and may not hold in real contacts. The 25 electron barriers that were calculated at 0.6 eV or less, with 1.5 eV or more for holes, were 0.5 eV too low on average. About a fifth of the library was added after this comparison: most of its magnets, ordered alloys and semimetals, every crystal of over 24 atoms, and those with Pr, Nd or a noble gas. Eleven electron barriers with those metals, seven of them Cr's, were then 0.77 eV off, or 0.43 without Cr on BN, which was 2.2 eV too low. Three more were stopped unfinished.", "properties": {"electron barrier": {"bar": "missed, with an error in a change of substrate of 0.63 eV, against a bar of 0.40 and 1.31 for predicting no change", "least_change_taken_as_resolved": "0.65 eV"}, "hole barrier": {"bar": "missed, with an error in a change of substrate of 0.80 eV, against a bar of 0.40 and 1.71 for predicting no change", "least_change_taken_as_resolved": "0.8 eV"}}, "failed": {"a barrier's change between two metals on one substrate": "an error of 0.44 eV, against a bar of 0.40 and 0.38 for predicting no change", "work of separation": "an error in a change of 1.04 J/m², against a bar of 0.45 and 0.54 for predicting no change"}}, "known_limit": "Against measurements of liquid metals on crystals with a gap, this method's works of separation did worse than predicting no change. They are those of ideal, clean faces, and can be many times the measured ones, above all on diamond, SiC and nitrides.", "warnings": ["AlGaAs₂ is a small ordered cell, which stands for a crystal whose mixed atoms are usually disordered. Its gap and band edges may differ from a random one's by a few tenths of an eV.", "Nothing tests how far the two crystals would react in time, or whether this interface could be grown. Other faces, endings or oxygen contents can give very different values."], "substrate": {"formula": "AlGaAs2", "space_group": "P-4m2", "lattice_lengths_A": [3.996, 3.996, 5.672], "face": "(112)", "cells_in_the_ending": 1, "outer_planes_before_relaxing": "AlGaAs₂, AlGaAs₂ at 2.0 Å", "on_the_relaxed_bare_face": "each element's outermost atom lies at a depth of 0.0 Å for As, 0.7 Å for Ga and 0.7 Å for Al", "hse06_gap_eV": 1.75, "r2scan_rvv10_gap_without_spin_orbit_coupling_eV": 1.46, "spin_orbit_coupling_included": true, "bare_ionisation_energy_eV": 5.47, "bare_electron_affinity_eV": 3.72}, "film": {"formula": "ZrRu", "space_group": "Pm-3m", "lattice_lengths_A": [3.254, 3.254, 3.254], "face": "(110)", "cells_in_the_ending": 1, "outer_planes_before_relaxing": "ZrRu, ZrRu at 2.3 Å", "on_the_relaxed_bare_face": "each element's outermost atom lies at a depth of 0.0 Å for Zr and 0.2 Å for Ru", "note": "The lattice lengths are the unstrained crystal's, and the bare levels the strained film's.", "bare_work_function_eV": 4.28}, "fit": "3 cells of ZrRu(110) on 1 of AlGaAs₂(112), with [1-11] along [1-10], in 45.2 Å² and 74 atoms; the film is strained by +0.4% and +0.3% in the plane and −0.3% along its normal", "values": {"electron_barrier_eV": 0.71, "hole_barrier_eV": 1.04, "work_of_separation_J_per_m2": 2.74, "shortest_distance_across_A": 2.48, "interface_dipole_eV": -0.15}, "standard_errors": {}, "definitions": {"electron_barrier_eV": "The substrate's conduction edge less the Fermi level.", "hole_barrier_eV": "The Fermi level less the substrate's valence edge.", "work_of_separation_J_per_m2": "The energy to part the interface into two relaxed slabs, with the film still strained.", "shortest_distance_across_A": "The shortest distance between an atom of the substrate and one of the film.", "interface_dipole_eV": "How far joining raises the film's levels against the substrate's, from where a common vacuum level puts them."}, "search": ["the learned potential PET-MAD, with D3's dispersion, relaxed 32 placings, and has a work of separation of 2.80 J/m² for this one", "AlGaAs₂ ends, before relaxing and in one cell of its face, in AlGaAs₂, AlGaAs₂ at 2.0 Å", "ZrRu ends, before relaxing and in one cell of its face, in ZrRu, ZrRu at 2.3 Å", "AlGaAs₂'s indices are on its ordered cell's axes, and its (112) is the (110) face of its parent zincblende"], "other_endings": [], "bonding": "shortest distance across 2.48 Å (Ru–Ga, the film's atom first); contacts within 1.17 times their covalent radii and 0.7 Å of both atoms' shortest: Ru–Ga 2.2 per nm² at 2.48 Å, Ru–As 4.4 per nm² at 2.55–2.66 Å, Ru–Al 2.2 per nm² at 2.56 Å, Zr–As 8.8 per nm² at 2.76–2.98 Å, Zr–Ga 2.2 per nm² at 2.87 Å, Zr–Al 4.4 per nm² at 2.88–3.26 Å", "structure": {"cell_A": [[5.651, 0.0, 0.0], [0.0, 8.007, 0.0], [0.0, 0.0, 44.8]], "symbols": "As Ga Al As As Ga Al As As Ga Al As As Ga Al As As Ga Al As As Ga Al As As Ga Al As As Ga Al As As Ga Al As As Ga Al As As Ga Al As Zr Ru Zr Ru Zr Ru Zr Ru Zr Ru Zr Ru Zr Ru Zr Ru Zr Ru Zr Ru Zr Ru Zr Ru Zr Ru Zr Ru Zr Ru", "substrate_atoms": 44, "positions_from_the_learned_potential_A": [[4.04, 1.96, 6.57], [5.23, 3.95, 7.26], [5.23, 7.97, 7.25], [4.07, 5.96, 6.58], [1.42, 7.96, 8.82], [2.84, 1.95, 8.73], [2.84, 5.96, 8.71], [1.42, 3.96, 8.83], [4.21, 5.95, 10.78], [5.63, 7.95, 10.83], [5.64, 3.96, 10.83], [4.22, 1.96, 10.8], [1.41, 3.95, 12.81], [2.83, 5.95, 12.81], [2.83, 1.95, 12.81], [1.41, 7.96, 12.81], [4.24, 1.96, 14.81], [0.0, 3.96, 14.81], [0.0, 7.96, 14.81], [4.24, 5.96, 14.81], [1.41, 7.97, 16.81], [2.83, 1.96, 16.81], [2.83, 5.97, 16.81], [1.41, 3.97, 16.81], [4.24, 5.97, 18.81], [0.0, 7.98, 18.81], [0.0, 3.97, 18.81], [4.24, 1.97, 18.82], [1.41, 3.98, 20.81], [2.83, 5.98, 20.81], [2.83, 1.98, 20.81], [1.41, 7.99, 20.82], [4.24, 1.98, 22.82], [0.01, 3.97, 22.8], [5.62, 7.99, 22.78], [4.25, 5.97, 22.82], [1.43, 7.98, 24.74], [2.83, 1.97, 24.82], [2.79, 5.95, 24.76], [1.4, 3.97, 24.84], [4.13, 6.08, 26.8], [0.4, 7.91, 26.92], [5.52, 4.07, 26.75], [4.15, 1.96, 26.89], [4.1, 7.77, 38.23], [1.28, 7.76, 37.98], [0.33, 6.43, 35.92], [5.04, 1.09, 35.9], [4.1, 7.76, 33.59], [1.27, 7.76, 33.59], [0.33, 6.42, 31.27], [5.03, 1.1, 31.29], [3.98, 7.81, 28.9], [1.28, 7.69, 29.2], [0.33, 2.43, 38.23], [3.16, 2.42, 37.98], [2.22, 1.09, 35.92], [1.27, 3.76, 35.9], [0.33, 2.42, 33.59], [3.15, 2.42, 33.59], [2.23, 1.08, 31.33], [1.27, 3.77, 31.27], [0.41, 2.32, 28.98], [3.13, 2.46, 29.13], [2.22, 5.1, 38.23], [5.04, 5.09, 37.98], [4.1, 3.76, 35.92], [3.15, 6.42, 35.9], [2.21, 5.09, 33.59], [5.04, 5.09, 33.59], [4.1, 3.77, 31.26], [3.16, 6.41, 31.27], [2.21, 5.09, 28.81], [5.1, 5.05, 29.05]], "relaxed_positions_A": [[4.04, 1.96, 6.57], [5.23, 3.95, 7.26], [5.23, 7.97, 7.25], [4.07, 5.96, 6.58], [1.42, 7.96, 8.82], [2.84, 1.95, 8.73], [2.84, 5.96, 8.71], [1.42, 3.96, 8.83], [4.21, 5.95, 10.78], [5.63, 7.95, 10.83], [5.64, 3.96, 10.83], [4.22, 1.96, 10.8], [1.41, 3.95, 12.81], [2.83, 5.95, 12.81], [2.83, 1.95, 12.81], [1.41, 7.96, 12.81], [4.24, 1.96, 14.81], [0.0, 3.96, 14.81], [0.0, 7.96, 14.81], [4.24, 5.96, 14.81], [1.41, 7.97, 16.81], [2.83, 1.96, 16.81], [2.83, 5.97, 16.81], [1.41, 3.97, 16.81], [4.24, 5.97, 18.81], [0.0, 7.98, 18.81], [0.0, 3.97, 18.81], [4.24, 1.97, 18.82], [1.41, 3.98, 20.81], [2.83, 5.98, 20.81], [2.83, 1.98, 20.81], [1.41, 7.99, 20.82], [4.24, 1.98, 22.82], [0.0, 3.97, 22.8], [5.64, 7.99, 22.81], [4.24, 5.97, 22.82], [1.44, 7.99, 24.77], [2.85, 1.99, 24.84], [2.8, 5.96, 24.79], [1.4, 3.97, 24.82], [4.14, 6.04, 26.84], [0.36, 7.91, 26.93], [5.58, 4.07, 26.77], [4.18, 1.97, 26.91], [4.08, 7.76, 38.24], [1.26, 7.76, 38.0], [0.32, 6.43, 35.93], [5.02, 1.08, 35.92], [4.08, 7.76, 33.6], [1.25, 7.76, 33.6], [0.3, 6.41, 31.31], [5.02, 1.09, 31.33], [3.95, 7.83, 28.93], [1.28, 7.67, 29.22], [0.32, 2.43, 38.24], [3.14, 2.42, 38.0], [2.2, 1.09, 35.93], [1.25, 3.75, 35.92], [0.31, 2.42, 33.6], [3.14, 2.42, 33.6], [2.21, 1.08, 31.35], [1.25, 3.75, 31.3], [0.4, 2.31, 29.02], [3.07, 2.5, 29.15], [2.2, 5.09, 38.24], [5.03, 5.09, 38.0], [4.08, 3.76, 35.93], [3.14, 6.42, 35.92], [2.2, 5.09, 33.6], [5.02, 5.09, 33.6], [4.08, 3.76, 31.29], [3.15, 6.42, 31.3], [2.2, 5.09, 28.88], [5.11, 5.03, 29.1]], "largest_force_eV_per_A": 0.025}, "run_times": ["structure search with the learned potential PET-MAD and D3 (74 atoms): 114 s on 16 vCPUs (Intel Xeon).", "r²SCAN+rVV10 potentials and edges of a bulk crystal in our DFT code (4 atoms): 7 s on 16 vCPUs (Intel Xeon).", "HSE06 band edges of a bulk crystal in our DFT code (4 atoms): 9 s on 16 vCPUs (AMD EPYC).", "r²SCAN+rVV10 relaxation of a slab in our DFT code, 3 runs (30 to 74 atoms): 94 to 286 s each on 16 vCPUs (Intel Xeon).", "r²SCAN+rVV10 single point of a slab in our DFT code, 3 runs (30 to 74 atoms): 43 to 332 s each on 16 vCPUs (Intel Xeon)."]}